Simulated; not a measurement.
{"formula": "Na9CeSi4S12", "space_group": "C2", "property": "refractive index and optical absorption", "method": {"name": "r²SCAN by independent particles, moved to HSE06's gap, without excitons, local fields, phonons or spin–orbit coupling", "program": "dft", "known_error": "We have no test on magnets, and in our tests on 54 other crystals with direct gaps over 1.2 eV, it missed the refractive index measured below the gap by 3% on average."}, "notes": ["Spin–orbit coupling, which is left out, splits a partly filled f shell, and may change the gap and this spectrum markedly.", "The onsets share the error of HSE06's gap. We have no test on such magnets, and in our tests on 44 magnetic insulators of 3d metals HSE06 missed the measured gap by 0.7 eV on average.", "The remaining notes are on the crystal's structure and ground state.", "r²SCAN leaves the 4f electron of trivalent Ce at the Fermi level, which can make an insulator a metal. A partly filled 4f shell has several states in r²SCAN, and a calculation can end in one that is up to 0.1 eV per atom above the lowest.", "r²SCAN can choose the wrong magnetic order, or give one to a crystal that really has none."], "caution": "Some of these results are doubtful; see the notes after them.", "structure": {"cell": {"a": 14.721, "b": 11.597, "c": 6.732, "beta": 98.71}, "sites": [["Na", "2a", 0, 0, 0], ["Na", "2a", 0, 0.3159, 0], ["Na", "2b", 0, 0.8455, 0.5], ["Na", "4c", 0.2439, 0.1672, 0.2341], ["Na", "4c", 0.2461, 0.9865, 0.7511], ["Na", "4c", 0.2483, 0.8417, 0.251], ["Ce", "2b", 0, 0.5003, 0.5], ["Si", "4c", 0.0791, 0.6679, 0.0236], ["Si", "4c", 0.0797, 0.1615, 0.5316], ["S", "4c", 0.12, 0.3207, 0.3933], ["S", "4c", 0.1199, 0.5121, 0.8835], ["S", "4c", 0.1219, 0.66, 0.3438], ["S", "4c", 0.1263, 0.0152, 0.3864], ["S", "4c", 0.1257, 0.8169, 0.8912], ["S", "4c", 0.1261, 0.1648, 0.8443]], "relaxed_in": "r²SCAN", "starting_structure": "a guess, made by putting other elements into another crystal's structure, and relaxing or resizing it with learned potentials"}, "values": {"refractive_index_at_long_wavelengths": 1.92, "electronic_permittivity": 3.68, "refractive_index_at_589_nm": 1.96, "refractive_index_at_589_nm_by_polarisation": {"perpendicular to the bc plane": 1.91, "along c": 1.98, "along b": 1.98}, "birefringence_at_long_wavelengths": 0.073, "birefringence_at_589_nm": 0.079, "abbe_number": 35, "onset_of_direct_absorption_at_1_per_μm_eV": 4.65, "onset_above_band_gap_eV": 1.15, "onset_of_direct_absorption_at_10_per_μm_eV": 5.98, "direct_absorption_at_589_nm_per_μm": 0, "efficiency_of_an_ideal_solar_cell_0.5_μm_thick_by_direct_absorption_percent": 0.0}, "ground_state": {"method": "r²SCAN", "program": "dft", "energy_above_hull_meV_per_atom": 0, "magnetic_order": "antiferromagnetic", "kind_of_order_is_decided_in_this_method": false}, "notes_on_the_results": {"notes": ["Every transition is moved up by 2.40 eV, which makes the least direct gap 3.57 eV, as in HSE06. The band gap in HSE06 is 3.50 eV, and without phonons nothing is absorbed between the two. The calculated cell, of 52 atoms, is nearly 4 copies of a smaller one, whose bands it folds together, so the least direct gap here may be an indirect gap of that smaller cell.", "The transition across r²SCAN's least direct gap is forbidden or nearly so: its Kane energy 2|p|²/m is under 0.01 eV. No transition at that point up to 3.0 eV higher has a mean Kane energy of 1 eV.", "Direct absorption that is under 1 per μm, but can still matter in a thick piece, begins at the least direct gap of 3.57 eV.", "Some polarisation reaches 1 per μm at 4.62 eV, and at 4.93 eV all of them do, a spread of 0.31 eV. The first polarisation lies along b and the last at 14° from c, 80° apart. In between, the strongest absorption falls back to 0.80 per μm, at 4.87 eV.", "Up to 11 eV, the mean ε₂, smoothed by 0.1 eV, has peaks of 6.9 at 8.9 eV and 7.6 at 10.3 eV.", "The shift exceeds the gap that it corrects, so the strength of the absorption near the edge is uncertain. Where that absorption is strong, the index is uncertain too, even at long wavelengths. In a magnet one shift for all transitions is crude, and those within an ion's own shell, which colour many such crystals, are missing. r²SCAN misplaces the f levels of Ce, so the transitions from or to them are unreliable.", "The remaining notes are on the crystal's structure and ground state.", "The magnetic order is undecided, since the states that were compared may fill their orbitals differently.", "Beside the open 4f shell of trivalent Ce, the gap in r²SCAN usually opens at the 4f levels, and one of this size was typically a third of HSE06's in our tests."]}, "run_times": {"this_property": ["HSE06 single point with band energies (52 atoms, 6 k-points, bands at 6 k-points, spin-polarised): 96 min on 32 vCPUs (Intel Xeon).", "r²SCAN single point with independent-particle optics, with its SCF unconverged, 4 runs (52 atoms, 45 k-points, spin-polarised): from 25 min to 1.8 h (both of those: 1 k-point for the optics, 98 empty bands) on 16 vCPUs, summing to 4.5 h.", "r²SCAN single point with independent-particle optics, 2 runs (52 atoms, 45 k-points, spin-polarised): 32 min (1 k-point for the optics, 98 empty bands) and 2.6 h (236 empty bands, k·p interpolation between the k-points) on 32 vCPUs (Intel Xeon).", "Together these used 223 vCPU-hours."]}}